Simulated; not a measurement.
{"material": "Cmcm La₃TaO₇(100) on P4/nmm NdSF(001)", "family": "junctions of semiconductors and insulators", "design": {"substrate": "NdSF", "film": "La3TaO7", "fit": 1}, "method": "One abrupt interface between two stoichiometric slabs in vacuum, at 0 K, with the film strained to the substrate. Indices are on the axes of each space group's standard setting. Each crystal was relaxed beforehand in r²SCAN+rVV10 in VASP. The learned potential PET-MAD ranked its faces and endings, and with D3 chose the arrangement, and but for magnetic metals and some other magnets set the film's thinning and inner displacements and each slab's far face, which DFT holds as they are. r²SCAN+rVV10 in our DFT code (PAW, 480 eV, dipole correction) relaxed up to 6 Å on each side of the interface, and the same atoms of each slab alone, for up to three pairs of endings. The values are those of the pair with the highest work of separation less the cost of its two cuts, which is the potential's less what the bare slabs gain in DFT. Band edges are those of the unstrained bulk crystals in HSE06, plus any spin–orbit shift from r²SCAN in VASP, lined up by the atoms' potentials in each slab's middle, and followed to the interface along any field there.", "check_against_measurements": {"summary": "The valence offsets were compared with published measurements on 103 pairs, whatever face was measured, and the conduction offsets on 40, many of them derived from measured gaps. They were 0.91 and 0.93 eV off (root mean square). Half of the valence offsets were within 0.38 eV, but 19 missed by over 1 eV, and the worst by 3.9 eV. Sorted afterwards, those with a face that is said to be made neutral by a partly filled plane, or with a warning of a field, did no better than predicting no change, and those with a gap of over 6 eV were about 1.2 eV off. The work and the dipole are unchecked. About a fifth of the library was added after this comparison: most of its magnets, ordered alloys and semimetals, every crystal of over 24 atoms, and those with Pr, Nd or a noble gas.", "properties": {"valence offset": {"bar": "missed, with a mean error in a change of 0.92 eV, against a bar of 0.35 and 1.76 for predicting no change", "least_change_taken_as_resolved": "0.95 eV"}, "conduction offset": {"bar": "missed, with a mean error in a change of 0.70 eV, against a bar of 0.35 and 1.42 for predicting no change", "least_change_taken_as_resolved": "0.95 eV"}}}, "warnings": ["The 4f electrons of Nd are held in the core, as for a trivalent atom, by pslibrary's PAW files with an added f projector that was set by agreement with VASP.", "In real NdSF, 4f levels can lie inside this gap, which may then be narrower, and neither code has them.", "Nothing tests how far the two crystals would react in time, or whether this interface could be grown. Other faces, endings or oxygen contents can give very different values."], "caution": "Some of these results are doubtful; see the notes after them.", "substrate": {"formula": "NdSF", "space_group": "P4/nmm", "lattice_lengths_A": [3.932, 3.932, 6.899], "face": "(001)", "cells_in_the_ending": 1, "outer_planes_before_relaxing": "S, Nd at 0.9 Å, F₂ at 2.4 Å", "on_the_relaxed_bare_face": "each element's outermost atom lies at a depth of 0.0 Å for S, 0.9 Å for Nd and 2.5 Å for F", "hse06_gap_eV": 2.05, "r2scan_rvv10_gap_without_spin_orbit_coupling_eV": 1.61, "spin_orbit_coupling_included": true, "bare_ionisation_energy_eV": 6.93, "bare_electron_affinity_eV": 4.87}, "film": {"formula": "La3TaO7", "space_group": "Cmcm", "lattice_lengths_A": [11.17, 7.529, 7.749], "face": "(100)", "cells_in_the_ending": 1, "outer_planes_before_relaxing": "La₂, O₆ at 1.1 Å, La₂Ta₂O₂ at 2.5 Å", "on_the_relaxed_bare_face": "each element's outermost atom lies at a depth of 0.0 Å for La, 0.5 Å for O and 2.3 Å for Ta", "note": "The lattice lengths are the unstrained crystal's, and the bare levels the strained film's.", "hse06_gap_eV": 4.93, "r2scan_rvv10_gap_without_spin_orbit_coupling_eV": 3.94, "spin_orbit_coupling_included": true, "bare_ionisation_energy_eV": 4.29, "bare_electron_affinity_eV": -0.64}, "fit": "1 cell of La₃TaO₇(100) on 4 of NdSF(001), with [001] along [100], in 61.8 Å² and 160 atoms; the film is strained by +4.5% and +1.5% in the plane and −2.2% along its normal", "values": {"valence_offset_eV": -0.82, "conduction_offset_eV": 2.06, "work_of_separation_J_per_m2": 0.82, "shortest_distance_across_A": 2.12, "interface_dipole_eV": -3.45, "alignment": "straddling (type I), with the lower conduction edge in NdSF and the higher valence edge in NdSF"}, "standard_errors": {}, "definitions": {"valence_offset_eV": "The film's valence edge less the substrate's.", "conduction_offset_eV": "The film's conduction edge less the substrate's.", "work_of_separation_J_per_m2": "The energy to part the interface into two relaxed slabs, with the film still strained.", "shortest_distance_across_A": "The shortest distance between an atom of the substrate and one of the film.", "interface_dipole_eV": "How far joining raises the film's levels against the substrate's, from where a common vacuum level puts them."}, "search": ["the learned potential PET-MAD, with D3's dispersion, relaxed 32 placings, and has a work of separation of 0.72 J/m² for this one", "NdSF ends, before relaxing and in one cell of its face, in S, Nd at 0.9 Å, F₂ at 2.4 Å", "La₃TaO₇ ends, before relaxing and in one cell of its face, in La₂, O₆ at 1.1 Å, La₂Ta₂O₂ at 2.5 Å", "the potential has no spin, and was given La in place of Nd"], "other_endings": [], "bonding": "shortest distance across 2.12 Å (O–Nd, the film's atom first); contacts within 1.17 times their covalent radii and 0.7 Å of both atoms' shortest: O–Nd 1.6 per nm² at 2.12 Å, La–S 6.5 per nm² at 3.17–3.41 Å, La–Nd 1.6 per nm² at 3.82 Å", "structure": {"cell_A": [[7.864, 0.0, 0.0], [0.0, 7.864, 0.0], [0.0, 0.0, 56.0]], "symbols": "S Nd F F Nd S S Nd F F Nd S S Nd F F Nd S S Nd F F Nd S S Nd F F Nd S S Nd F F Nd S S Nd F F Nd S S Nd F F Nd S S Nd F F Nd S S Nd F F Nd S S Nd F F Nd S S Nd F F Nd S La La O O O O O O La La Ta Ta O O O O O O O O La La La La O O O O O O La La Ta Ta O O O O O O O O La La La La O O O O O O La La Ta Ta O O O O O O O O La La La La O O O O O O La La Ta Ta O O O O O O O O La La", "substrate_atoms": 72, "positions_from_the_learned_potential_A": [[1.97, 7.86, 6.61], [0.01, 1.96, 7.57], [0.01, 7.86, 9.23], [1.97, 1.96, 9.23], [1.97, 7.86, 10.87], [0.0, 1.97, 11.76], [1.97, 0.0, 13.82], [0.0, 1.97, 14.67], [0.0, 0.0, 16.24], [1.97, 1.97, 16.24], [1.97, 0.0, 17.81], [0.0, 1.97, 18.66], [1.97, 0.0, 20.71], [7.86, 1.95, 21.57], [7.86, 0.01, 23.33], [1.97, 1.93, 23.29], [1.97, 0.0, 24.96], [7.82, 2.02, 25.96], [1.97, 3.93, 6.61], [0.01, 5.89, 7.57], [0.01, 3.93, 9.23], [1.97, 5.89, 9.23], [1.97, 3.93, 10.87], [0.0, 5.9, 11.76], [1.97, 3.93, 13.82], [0.0, 5.9, 14.67], [0.0, 3.93, 16.24], [1.97, 5.9, 16.24], [1.97, 3.93, 17.81], [0.0, 5.9, 18.66], [1.97, 3.93, 20.71], [0.0, 5.91, 21.57], [7.86, 3.92, 23.24], [1.97, 5.92, 23.26], [1.96, 3.92, 24.75], [0.05, 5.85, 25.91], [5.9, 7.86, 6.61], [3.94, 1.96, 7.57], [3.94, 7.86, 9.23], [5.9, 1.96, 9.23], [5.9, 7.86, 10.87], [3.93, 1.97, 11.76], [5.9, 0.0, 13.82], [3.93, 1.97, 14.67], [3.93, 0.0, 16.24], [5.9, 1.97, 16.24], [5.9, 0.0, 17.81], [3.93, 1.97, 18.66], [5.9, 0.0, 20.71], [3.94, 1.95, 21.57], [3.94, 0.01, 23.33], [5.9, 1.95, 23.29], [5.9, 7.86, 24.96], [3.97, 2.02, 25.96], [5.9, 3.93, 6.61], [3.94, 5.89, 7.57], [3.94, 3.93, 9.23], [5.9, 5.89, 9.23], [5.9, 3.93, 10.87], [3.93, 5.9, 11.76], [5.9, 3.93, 13.82], [3.93, 5.9, 14.67], [3.93, 3.93, 16.24], [5.9, 5.9, 16.24], [5.9, 3.93, 17.81], [3.93, 5.9, 18.66], [5.9, 3.93, 20.71], [3.93, 5.91, 21.57], [3.94, 3.92, 23.24], [5.9, 5.92, 23.29], [5.9, 3.94, 24.8], [3.88, 5.86, 25.91], [5.91, 6.37, 49.36], [1.98, 1.3, 49.39], [5.91, 4.39, 48.63], [1.98, 3.32, 48.72], [3.79, 6.72, 48.65], [0.18, 6.72, 48.65], [4.06, 1.49, 48.45], [7.77, 1.49, 48.46], [7.85, 3.6, 47.35], [3.96, 3.6, 47.35], [0.02, 7.85, 47.08], [3.95, 7.86, 47.08], [1.98, 0.44, 47.07], [5.91, 7.4, 47.1], [4.19, 1.49, 45.8], [7.64, 1.49, 45.8], [3.69, 6.47, 45.76], [0.27, 6.47, 45.76], [1.97, 3.71, 45.83], [5.91, 3.98, 45.78], [1.98, 1.65, 44.64], [5.91, 6.06, 44.73], [5.92, 2.21, 44.19], [1.98, 5.51, 44.26], [5.91, 0.08, 43.18], [1.97, 7.62, 43.16], [3.7, 2.56, 43.14], [0.26, 2.5, 43.11], [4.17, 5.39, 43.08], [7.64, 5.36, 43.09], [0.0, 7.66, 41.74], [3.97, 7.57, 41.74], [0.05, 3.89, 41.74], [3.96, 3.88, 41.73], [1.97, 4.36, 41.74], [5.91, 3.45, 41.73], [4.17, 5.39, 40.39], [7.64, 5.36, 40.38], [3.7, 2.56, 40.33], [0.26, 2.5, 40.35], [1.97, 7.62, 40.31], [5.91, 0.08, 40.29], [1.98, 5.51, 39.21], [5.92, 2.21, 39.28], [5.92, 6.14, 38.73], [1.98, 1.58, 38.8], [5.91, 4.02, 37.72], [1.97, 3.69, 37.7], [3.7, 6.49, 37.68], [0.26, 6.43, 37.65], [4.17, 1.46, 37.62], [7.64, 1.43, 37.63], [0.0, 3.72, 36.28], [3.97, 3.63, 36.28], [0.05, 7.82, 36.28], [3.96, 7.81, 36.27], [1.97, 0.43, 36.28], [5.91, 7.38, 36.27], [4.17, 1.46, 34.93], [7.64, 1.43, 34.92], [3.7, 6.49, 34.87], [0.26, 6.43, 34.89], [1.97, 3.69, 34.85], [5.91, 4.01, 34.83], [1.98, 1.58, 33.75], [5.92, 6.15, 33.82], [5.91, 2.13, 33.3], [1.98, 5.53, 33.29], [5.91, 0.08, 32.18], [1.97, 7.67, 32.13], [3.65, 2.86, 32.61], [0.3, 2.86, 32.61], [4.15, 5.54, 32.13], [7.67, 5.54, 32.14], [7.85, 7.49, 30.55], [3.97, 7.49, 30.54], [0.02, 3.86, 30.99], [3.95, 3.87, 30.99], [1.98, 4.28, 30.88], [5.91, 3.52, 31.12], [4.09, 5.11, 29.46], [7.73, 5.09, 29.45], [3.9, 2.27, 29.87], [0.06, 2.26, 29.89], [1.97, 7.13, 29.22], [5.91, 0.23, 29.19], [1.98, 5.12, 28.51], [5.92, 2.33, 28.76]], "relaxed_positions_A": [[1.97, 7.86, 6.61], [0.01, 1.96, 7.57], [0.01, 7.86, 9.23], [1.97, 1.96, 9.23], [1.97, 7.86, 10.87], [0.0, 1.97, 11.76], [1.97, 0.0, 13.82], [0.0, 1.97, 14.67], [0.0, 0.0, 16.24], [1.97, 1.97, 16.24], [1.97, 0.0, 17.81], [0.0, 1.97, 18.66], [1.97, 0.0, 20.71], [7.84, 1.93, 21.56], [8.02, -0.0, 23.13], [1.97, 1.97, 23.21], [1.97, -0.01, 24.64], [7.85, 2.07, 25.86], [1.97, 3.93, 6.61], [0.01, 5.89, 7.57], [0.01, 3.93, 9.23], [1.97, 5.89, 9.23], [1.97, 3.93, 10.87], [0.0, 5.9, 11.76], [1.97, 3.93, 13.82], [0.0, 5.9, 14.67], [0.0, 3.93, 16.24], [1.97, 5.9, 16.24], [1.97, 3.93, 17.81], [0.0, 5.9, 18.66], [1.97, 3.93, 20.71], [-0.02, 5.92, 21.58], [7.9, 3.91, 23.16], [1.97, 5.86, 23.18], [1.97, 3.89, 24.6], [0.11, 5.81, 25.76], [5.9, 7.86, 6.61], [3.94, 1.96, 7.57], [3.94, 7.86, 9.23], [5.9, 1.96, 9.23], [5.9, 7.86, 10.87], [3.93, 1.97, 11.76], [5.9, 0.0, 13.82], [3.93, 1.97, 14.67], [3.93, 0.0, 16.24], [5.9, 1.97, 16.24], [5.9, 0.0, 17.81], [3.93, 1.97, 18.66], [5.9, 0.0, 20.71], [3.95, 1.93, 21.56], [3.77, -0.0, 23.13], [5.9, 2.07, 23.08], [5.9, 7.74, 26.34], [3.94, 2.07, 25.86], [5.9, 3.93, 6.61], [3.94, 5.89, 7.57], [3.94, 3.93, 9.23], [5.9, 5.89, 9.23], [5.9, 3.93, 10.87], [3.93, 5.9, 11.76], [5.9, 3.93, 13.82], [3.93, 5.9, 14.67], [3.93, 3.93, 16.24], [5.9, 5.9, 16.24], [5.9, 3.93, 17.81], [3.93, 5.9, 18.66], [5.9, 3.93, 20.71], [3.95, 5.92, 21.58], [3.9, 3.91, 23.16], [5.9, 5.77, 23.12], [5.9, 3.89, 24.54], [3.83, 5.81, 25.76], [5.91, 6.42, 49.13], [1.98, 1.35, 49.15], [5.9, 4.44, 48.4], [1.98, 3.38, 48.48], [3.78, 6.78, 48.42], [0.17, 6.77, 48.42], [4.06, 1.54, 48.21], [7.76, 1.54, 48.22], [7.85, 3.65, 47.12], [3.96, 3.66, 47.11], [0.02, 7.91, 46.85], [3.95, 7.91, 46.85], [1.98, 0.5, 46.83], [5.91, 7.45, 46.86], [4.18, 1.54, 45.56], [7.63, 1.54, 45.57], [3.69, 6.53, 45.53], [0.26, 6.53, 45.52], [1.97, 3.77, 45.59], [5.91, 4.03, 45.54], [1.98, 1.71, 44.41], [5.91, 6.12, 44.49], [5.91, 2.27, 43.96], [1.98, 5.56, 44.03], [5.91, 0.14, 42.95], [1.97, 7.67, 42.93], [3.69, 2.61, 42.91], [0.25, 2.55, 42.88], [4.17, 5.45, 42.85], [7.64, 5.42, 42.86], [-0.0, 7.71, 41.5], [3.96, 7.62, 41.5], [0.04, 3.95, 41.5], [3.96, 3.94, 41.5], [1.97, 4.41, 41.51], [5.9, 3.51, 41.5], [4.16, 5.44, 40.15], [7.64, 5.42, 40.15], [3.69, 2.61, 40.1], [0.26, 2.56, 40.12], [1.97, 7.67, 40.08], [5.91, 0.14, 40.06], [1.97, 5.56, 38.98], [5.91, 2.27, 39.05], [5.91, 6.2, 38.5], [1.98, 1.63, 38.57], [5.91, 4.07, 37.49], [1.97, 3.74, 37.47], [3.69, 6.54, 37.45], [0.25, 6.48, 37.42], [4.17, 1.51, 37.39], [7.64, 1.48, 37.39], [-0.0, 3.78, 36.04], [3.96, 3.69, 36.04], [0.04, 7.88, 36.04], [3.96, 7.87, 36.04], [1.97, 0.48, 36.04], [5.9, 7.44, 36.04], [4.16, 1.51, 34.69], [7.64, 1.48, 34.69], [3.69, 6.54, 34.63], [0.26, 6.49, 34.66], [1.97, 3.74, 34.61], [5.91, 4.07, 34.6], [1.97, 1.63, 33.52], [5.91, 6.2, 33.59], [5.91, 2.17, 33.09], [1.98, 5.6, 33.12], [5.91, 0.13, 31.85], [1.97, 7.82, 31.8], [3.63, 2.94, 32.41], [0.32, 2.92, 32.41], [4.07, 5.66, 31.81], [7.74, 5.65, 31.81], [7.9, 7.72, 30.33], [3.92, 7.71, 30.32], [0.01, 3.95, 30.83], [3.94, 3.95, 30.83], [1.97, 4.28, 30.58], [5.91, 3.74, 31.07], [4.19, 4.75, 29.04], [7.62, 4.76, 29.04], [4.11, 2.19, 29.84], [-0.16, 2.19, 29.83], [1.98, 7.1, 29.0], [5.9, 0.29, 28.42], [1.97, 5.1, 28.23], [5.91, 2.84, 28.54]], "largest_force_eV_per_A": 0.023}, "notes_on_the_results": {"warnings": ["The joined cell has rearranged, moving an atom of Nd in NdSF by 1.6 Å, and another search could end elsewhere.", "The crystals have begun to react or mix, and the values include that. These atoms have lost at least half of their shortest bonds to their own crystal, and are bonded to the other: 1 Nd of NdSF (from F to O).", "In the joined cell, through much of the slab of La₃TaO₇, some distances between neighbours have changed by about 0.4 Å beyond any strain, so it may no longer have the structure that is named."]}, "run_times": ["structure search with the learned potential PET-MAD and D3 (160 atoms): 312 s on 16 vCPUs (AMD EPYC).", "r²SCAN+rVV10 potentials and edges of a bulk crystal in our DFT code, 2 runs (6 to 22 atoms): 4 to 7 s each on 16 vCPUs (AMD EPYC).", "HSE06 band edges of a bulk crystal in our DFT code (6 atoms): 16 s on 16 vCPUs (AMD EPYC).", "HSE06 band edges of a bulk crystal in our DFT code (22 atoms): 7 s on 60 vCPUs (AMD EPYC).", "r²SCAN+rVV10 relaxation of a slab in our DFT code, 4 runs (72 to 160 atoms): 49 to 1,935 s each on 16 vCPUs (AMD EPYC, Intel Xeon).", "r²SCAN+rVV10 single point of a slab in our DFT code, 3 runs (72 to 160 atoms): 39 to 425 s each on 16 vCPUs (AMD EPYC, Intel Xeon)."]}